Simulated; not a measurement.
{"series": "Pairs of an interstitial F with a defect on a site of C in 4H-SiC, at the charge -1", "what_changes": "the partner", "about": "These values are gathered from the members' own records, and the series may have further members that aren't given here. A pair of members is compared in the methods that have both. The methods disagree on it if two put it in opposite orders, each by more than any stated margin, and it's otherwise too close to tell if one is within that margin. Signs are counted likewise. A percentage is null where the mean size is within the margin. Agreement between methods doesn't show that they're right.", "quantities": [{"quantity": "the relaxation volume with the Fermi level tied to the valence band's edge, in Å³", "methods_and_checks": ["Plane-wave PAW DFT, from supercells' stresses, with each method on its own lattice. Against measurements, and as a share of their mean size, HSE06 missed the volumes of 12 dopants in Si, Ge, GaAs and diamond by 20% on average, the pressure shifts of 16 levels in Si, Ge, GaAs and InP by 19%, and the traceless dipoles of 6 defects in Si and diamond by 26%, with every clear sign right. Most of those levels' shifts are largely the band's own. No other host was checked, and so no oxide or nitride."], "members": [{"member": "S on a site of C", "HSE06": 18.3, "DD-r²SCAN": 18.5, "r²SCAN": 18.7}, {"member": "Si on a site of C", "HSE06": 23.6, "DD-r²SCAN": 23.9, "r²SCAN": 24.2}], "agreement": {"margin": 0.7, "all methods": {"on_each_member's_sign": {"agree": 2, "disagree": 0}, "on_each_pair's_order": {"agree": 1, "disagree": 0}}, "DD-r²SCAN against HSE06": {"on_each_member's_sign": {"agree": 2, "disagree": 0}, "on_each_pair's_order": {"agree": 1, "disagree": 0}, "mean_difference": 0.25, "mean_absolute_difference_as_percent_of_the_mean_size": 1.2, "mean_absolute_difference_in_changes_between_members_as_percent_of_their_mean_size": 1.9}, "r²SCAN against HSE06": {"on_each_member's_sign": {"agree": 2, "disagree": 0}, "on_each_pair's_order": {"agree": 1, "disagree": 0}, "mean_difference": 0.5, "mean_absolute_difference_as_percent_of_the_mean_size": 2.4, "mean_absolute_difference_in_changes_between_members_as_percent_of_their_mean_size": 3.8}}}]}